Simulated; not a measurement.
{"formula": "Ca6RhCu2", "space_group": "P2_1/c", "property": "Bader charges", "method": {"name": "r²SCAN, with Bader's analysis of the density", "program": "our DFT code", "known_error": "In our tests on over 100 crystals, our DFT code's and VASP's mean charges of an element differed by 0.01 e in the median, and by about 0.3 e at most, in perchlorates, where our DFT code's match a calculation with all the electrons."}, "notes": ["Sites are numbered by element in the order of the structure's list, and are given only where an element's atoms differ by 0.05 e or more.", "A Bader charge is not an oxidation state: in a salt it's usually smaller, and in an alloy it also counts how the atoms share the space.", "Our own script averages the atoms' charges, and gives any maximum of the density on a bond between two like atoms of a non-metal or metalloid to those atoms.", "Electrons between the atoms, as in an electride, count as an atom's unless the density has a maximum there."], "values": {"mean_charges_e": {"Ca": 1.11, "Rh": -2.53, "Cu": -2.08}, "charges_of_unlike_sites_e": {"Ca1": 1.15, "Ca2": 1.17, "Ca3": 1.03}, "mean_basin_volumes_Å3": {"Ca": 20.6, "Rh": 45.8, "Cu": 48.7}}, "structure": {"cell": {"a": 6.87, "b": 7.742, "c": 12.275, "beta": 125.22}, "sites": [["Ca", "4e", 0.1038, 0.039, 0.2509], ["Ca", "4e", 0.2251, 0.684, 0.0647], ["Ca", "4e", 0.4045, 0.1662, 0.0684], ["Rh", "2a", 0, 0, 0], ["Cu", "4e", 0.285, 0.1232, 0.7353]], "relaxed_in": "r²SCAN", "starting_structure": "a guess, made by putting other elements into a known structure and scaling its cell"}, "ground_state": {"method": "r²SCAN", "program": "our DFT code", "energy_above_hull_meV_per_atom": 81, "magnetic_order": "none"}, "run_times": {"this_property": ["Our DFT code, r²SCAN single point with Bader charges (18 atoms, 168 k-points): 33 s on 16 vCPUs (Intel Xeon)."]}}